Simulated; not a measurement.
{"subject": "a clean grain boundary", "material": "IrAl (CsCl type)", "boundary": "Σ33 (225)[1-10] symmetric tilt boundary", "method": "Plane-wave PAW DFT in our DFT code, at 0 K, without vibrations or spin–orbit coupling. The cell is a periodic bicrystal of 92 atoms, with two equivalent boundaries about 12 Å apart. r²SCAN relaxed its atoms (to 0.01 eV/Å, from a shaken start in place of the program's test for saddles) and its third vector, with the other two held at r²SCAN's bulk lattice. The boundary's energy is the bicrystal's excess over the perfect crystal, on the same k-points in the plane. The work of separation is the energy to part one boundary into two faces in the same repeat, so it has no plastic work and no larger reconstruction. The faces are as the cut leaves them, and may keep part of the boundary. r²SCAN relaxed the faces on a coarser mesh, and their energy is on the bicrystal's. The values in PBEsol and RPBE are single points on r²SCAN's structures, scaled evenly to each method's own bulk volume. The bicrystal's mesh has 66 k-points, a Gaussian smearing of 0.15 eV is extrapolated to none, and the smooth cutoff's middle is 570 eV in r²SCAN, 450 eV in PBEsol and 450 eV in RPBE. The search for lower electronic states was on for these energies.", "search": "Potentials only proposed the structures. 1,551 trials, many with annealing, varied the grains' slide and the boundary's number of atoms, in repeats of up to 2 coincidence cells, at the crystal's own composition. Most ran on the learned potential NEP89, and the learned potential PET-MAD ranked the best. The first two searches, which were independent, ended on the same energy. r²SCAN relaxed 7 candidates, and this is the lowest that ended soundly, or the simplest within 0.003 J/m² plus 0.7% of it. The cut is the weakest that the potential found among 83 flat and wavy ones, with the two weakest compared in r²SCAN.", "lab_check": "Our energies of conducting compounds' boundaries have no lab check, as we found no usable measurement.", "our_tests": "These are of samples from all our crystals. Of 62 boundaries searched again, about three times as long and from other seeds, 4 fell by 3 to 5% in energy and no other by over 1%. In 30, grains 1.7 times as thick changed the energy by 1.3% on average (at most 6.5%), and the excess volume by 0.03 Å (10% of its mean). Relaxing 13 again, with no symmetry and the program's own tolerances and test for saddles, left 12 within 0.5%, while one grain of the other transformed. On six, VASP's r²SCAN was within 3% of our DFT code's in the work of separation, and in the energy within 4%, or 0.003 J/m² for a twin of 0.02.", "doubts": ["Its work of separation is an upper bound, as a larger repeat or a further search may find a weaker cut."], "geometry": {"relation": "The upper grain is the lower one turned by 180° about the boundary's normal.", "disorientation_deg": 59.0, "lower_grain's_directions": {"x": "[1-10]", "y": "[55-4]"}, "r²SCAN_lattice_constants_A": [2.994, 2.994, 2.994], "in_series": ["symmetric tilt about [1-10], at 59.0° (the tilt angle, which is 0° on (001))"]}, "boundary_energy_J_m2": {"r²SCAN": 1.377, "PBEsol": 1.322, "RPBE": 1.164}, "work_of_separation_J_m2": {"r²SCAN": 3.7, "PBEsol": 3.9, "RPBE": 3.05}, "agreement": "The methods agree on the sign of the boundary's energy, and span 15% of r²SCAN's value. The methods agree on the sign of the work of separation, and span 23% of r²SCAN's value.", "r²SCAN_form": {"about": "A bond joins unlike atoms within 3.24 Å, so any between like atoms go uncounted. An atom is disturbed if its nearest shells, of twelve or more atoms, lie, as a root mean square, over a tenth of the shortest bond from their places in either grain. A hole's radius is the distance from its middle to the nearest nucleus. Counts are for one boundary.", "excess_volume_A3_per_A2": 0.44, "repeat_in_coincidence_cells": 1, "repeat's_area_A2": 51.5, "the_boundary's_plane_is": "no mirror or glide plane", "disturbed_atoms_per_nm2": 33.0, "net_bonds_missing_per_nm2": 13.6, "bonds_cut_in_separation_per_nm2": 25.3, "shortest_distances_A": {"bicrystal": {"Al–Al": 2.66, "Al–Ir": 2.4, "Ir–Ir": 2.58}, "bulk": {"Al–Al": 2.99, "Al–Ir": 2.59, "Ir–Ir": 2.99}}, "roomiest_hole's_radius_A": {"bicrystal": 2.14, "bulk": 1.67}}, "r²SCAN_sites": {"about": "The 12 most disturbed of the boundary's unlike sites, and then the bulk's.", "columns": ["element", "height_over_the_boundary_A", "in_each_repeat", "bonds", "shortest_bond_A", "mean_bond_A", "voronoi_volume_A3", "bader_charge_e"], "rows": [["Al", 0.18, 1, 7, 2.4, 2.54, 13.7, 2.23], ["Ir", 0.1, 1, 8, 2.6, 2.71, 15.6, -2.59], ["Al", 0.21, 1, 8, 2.61, 2.67, 14.8, 2.23], ["Ir", 0.24, 1, 8, 2.55, 2.61, 13.9, -2.75], ["Al", 0.8, 1, 6, 2.6, 2.77, 17.4, 2.06], ["Ir", -1.99, 1, 6, 2.4, 2.51, 14.7, -2.28], ["Al", -1.25, 1, 7, 2.57, 2.68, 16.1, 2.11], ["Ir", -1.07, 1, 7, 2.42, 2.63, 13.9, -1.97], ["Al", 1.7, 1, 7, 2.57, 2.69, 15.3, 2.13], ["Ir", 1.51, 1, 7, 2.43, 2.57, 13.3, -2.23], ["Ir", 1.62, 1, 7, 2.56, 2.62, 14.5, -2.22], ["Al", -1.12, 1, 7, 2.55, 2.6, 13.8, 2.24], ["Ir", "bulk", null, 8, 2.59, 2.59, 13.4, -2.33], ["Al", "bulk", null, 8, 2.59, 2.59, 13.4, 2.33]]}, "r²SCAN_other_forms": [{"repeat_in_coincidence_cells": 2, "boundary_energy_J_m2": 1.426, "excess_volume_A3_per_A2": 0.45}, {"repeat_in_coincidence_cells": 1, "boundary_energy_J_m2": 1.498, "excess_volume_A3_per_A2": 0.4}], "r²SCAN_structure": {"about": "The relaxed bicrystal, in Cartesian Å. One boundary lies at z = 12.42, and the other at about 0.", "cell": [[4.234, 0.0, 0.0], [2.117, 12.16, 0.0], [0.0, 0.0, 24.848]], "atoms": ["Ir 4.23 8.18 0.10", "Al 2.12 3.84 0.18", "Al 4.23 10.84 0.21", "Ir 2.12 1.29 0.24", "Al 4.23 5.67 0.80", "Ir 4.23 3.08 1.51", "Al 4.23 0.48 1.55", "Ir 2.12 9.98 1.62", "Al 2.12 7.42 1.70", "Ir 2.12 4.93 2.36", "Al 2.12 2.28 2.65", "Ir 4.23 11.81 2.74", "Al 4.23 9.19 2.81", "Ir 4.23 6.69 3.25", "Al 4.23 4.14 3.70", "Ir 4.23 1.50 3.93", "Al 2.12 11.06 4.01", "Ir 2.12 8.49 4.22", "Al 2.12 5.94 4.62", "Ir 2.12 3.33 5.01", "Al 2.12 0.74 5.16", "Ir 4.23 10.32 5.28", "Al 4.23 7.74 5.55", "Ir 4.23 5.15 6.00", "Al 4.23 2.58 6.30", "Ir 2.12 12.15 6.42", "Al 2.12 9.56 6.58", "Ir 2.12 6.98 6.91", "Al 2.12 4.40 7.37", "Ir 2.12 1.82 7.57", "Al 4.23 11.40 7.69", "Ir 4.23 8.83 7.85", "Al 4.23 6.19 8.27", "Ir 4.23 3.63 8.67", "Al 4.23 1.08 8.86", "Ir 2.12 10.65 8.92", "Al 2.12 8.01 9.21", "Ir 2.12 5.47 9.66", "Al 2.12 2.96 10.05", "Ir 2.12 0.33 10.11", "Al 4.23 9.89 10.21", "Ir 4.23 7.30 10.43", "Al 4.23 4.85 11.18", "Ir 4.23 2.14 11.25", "Al 2.12 11.67 11.31", "Ir 2.12 9.12 11.36", "Ir 2.12 3.98 12.53", "Al 4.23 8.32 12.61", "Al 2.12 1.32 12.63", "Ir 4.23 10.87 12.66", "Al 2.12 6.49 13.23", "Ir 2.12 9.08 13.93", "Al 2.12 11.68 13.97", "Ir 4.23 2.18 14.04", "Al 4.23 4.74 14.12", "Ir 4.23 7.23 14.78", "Al 4.23 9.88 15.07", "Ir 2.12 0.35 15.16", "Al 2.12 2.97 15.23", "Ir 2.12 5.47 15.68", "Al 2.12 8.02 16.12", "Ir 2.12 10.66 16.36", "Al 4.23 1.10 16.43", "Ir 4.23 3.67 16.64", "Al 4.23 6.22 17.05", "Ir 4.23 8.83 17.43", "Al 4.23 11.42 17.59", "Ir 2.12 1.84 17.71", "Al 2.12 4.42 17.98", "Ir 2.12 7.02 18.42", "Al 2.12 9.58 18.72", "Ir 4.23 0.01 18.85", "Al 4.23 2.60 19.00", "Ir 4.23 5.18 19.34", "Al 4.23 7.76 19.79", "Ir 4.23 10.34 19.99", "Al 2.12 0.76 20.12", "Ir 2.12 3.33 20.27", "Al 2.12 5.97 20.69", "Ir 2.12 8.53 21.09", "Al 2.12 11.08 21.28", "Ir 4.23 1.51 21.34", "Al 4.23 4.15 21.63", "Ir 4.23 6.69 22.08", "Al 4.23 9.20 22.48", "Ir 4.23 11.83 22.54", "Al 2.12 2.27 22.64", "Ir 2.12 4.86 22.86", "Al 2.12 7.31 23.60", "Ir 2.12 10.02 23.67", "Al 4.23 0.49 23.73", "Ir 4.23 3.04 23.78"]}, "run_times": ["search for the boundary's low forms, on the learned potential NEP89 (in LAMMPS) and the learned potential PET-MAD, 2 runs: 1,022 to 1,041 s each on 16 vCPUs (AMD EPYC, Intel Xeon).", "r²SCAN relaxation of the bulk, in our DFT code (2 atoms): 16 s on 16 vCPUs (AMD EPYC).", "r²SCAN relaxation of one form of the boundary, with single points of it and of the perfect crystal, in our DFT code, 5 runs (92 to 96 atoms): 375 to 543 s each on 16 vCPUs (AMD EPYC).", "r²SCAN relaxation of one form of the boundary, with single points of it and of the perfect crystal, in our DFT code, 2 runs (176 to 180 atoms): 433 to 552 s each on 32 vCPUs (AMD EPYC, Intel Xeon).", "r²SCAN single points of the bicrystal and the perfect crystal, in our DFT code, 2 runs (92 atoms): 1,153 to 1,627 s each on 16 vCPUs (AMD EPYC, Intel Xeon).", "search for the weakest cut, on the learned potential PET-MAD (92 atoms): 125 s on 16 vCPUs (AMD EPYC).", "r²SCAN relaxation and single point of the cleaved cell, in our DFT code, 2 runs (92 atoms): 706 to 884 s each on 32 vCPUs (AMD EPYC).", "PBEsol relaxation of the bulk, in our DFT code (2 atoms): 14 s on 16 vCPUs (AMD EPYC).", "PBEsol single points of the bicrystal and the perfect crystal, in our DFT code (92 atoms): 615 s on 16 vCPUs (AMD EPYC).", "PBEsol single point of the cleaved cell, in our DFT code (92 atoms): 288 s on 32 vCPUs (AMD EPYC).", "RPBE relaxation of the bulk, in our DFT code (2 atoms): 12 s on 16 vCPUs (AMD EPYC).", "RPBE single points of the bicrystal and the perfect crystal, in our DFT code (92 atoms): 355 s on 16 vCPUs (AMD EPYC).", "RPBE single point of the cleaved cell, in our DFT code (92 atoms): 253 s on 32 vCPUs (AMD EPYC).", "r²SCAN single points of the bicrystal and the perfect crystal, in our DFT code (176 atoms): 2,205 s on 32 vCPUs (AMD EPYC)."]}